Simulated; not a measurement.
{"series": "Local modes of N_O–S_O(+1) across hosts", "what_changes": "the host", "about": "These values are gathered from the members' own records, and the series may have further members that aren't given here. A pair of members is compared in the methods that have both. The methods disagree on it if two put it in opposite orders, each by more than any stated margin, and it's otherwise too close to tell if one is within that margin. Signs are counted likewise. A percentage is null where the mean size is within the margin. Agreement between methods doesn't show that they're right.", "quantities": [{"quantity": "the harmonic wavenumber of the highest local vibrational mode of the defect's light atoms and their neighbours, in cm⁻¹", "methods_and_checks": ["Plane-wave PAW DFT in VASP, by finite displacements, in cells of 64 to 224 sites. Each method relaxes the defect itself, on one fixed lattice. A mode counts as local only outside the host's phonon bands, so a defect with none may still vibrate faster than one whose mode lies in a gap between them. Another method's value is for the mode that is highest in r²SCAN, though it may not be that method's own highest. It's r²SCAN's value times their ratio, which may be from a smaller cell or fewer k-points. A small v is a vacancy. For modes of heavier atoms, r²SCAN passed a check against 45 measured lines in semiconductors, with none in an oxide. It found no mode for one. Its harmonic values of the rest were 2.0% off on average and 9% at worst, and its changes between defects in one host were 8% off, with the right sign in 269 of the 270 that were over 3%. HSE06 was about 2% off, and PBEsol and RPBE 3 to 4% too low."], "members": [{"member": "monoclinic HfO₂", "note": "In r²SCAN it lies 3% above the host's phonon bands, but so near them that the longest longitudinal optical waves, which the cell lacks, may reach it. The light atom with the largest share is N (79%), which is nearest to S at 1.72 Å and Hf at 2.11 Å.", "r²SCAN": 844.0, "HSE06": 862.0, "PBEsol": 834.0, "RPBE": 828.0}, {"member": "α-quartz SiO₂", "note": "In r²SCAN it lies in the gap between the host's phonon bands, from 861 to 1062 cm⁻¹. The light atom with the largest share is N (76%), which is nearest to S at 1.74 Å and Si at 1.76 Å.", "r²SCAN": 945.0, "HSE06": 955.0, "PBEsol": 927.0, "RPBE": 924.0}], "agreement": {"margin": 10.0, "all methods": {"on_each_member's_sign": {"agree": 2, "disagree": 0}, "on_each_pair's_order": {"agree": 1, "disagree": 0}}, "HSE06 against r²SCAN": {"on_each_member's_sign": {"agree": 2, "disagree": 0}, "on_each_pair's_order": {"agree": 1, "disagree": 0}, "mean_difference": 14.0, "mean_absolute_difference_as_percent_of_the_mean_size": 1.6, "mean_absolute_difference_in_changes_between_members_as_percent_of_their_mean_size": 7.9}, "PBEsol against r²SCAN": {"on_each_member's_sign": {"agree": 2, "disagree": 0}, "on_each_pair's_order": {"agree": 1, "disagree": 0}, "mean_difference": -14.0, "mean_absolute_difference_as_percent_of_the_mean_size": 1.6, "mean_absolute_difference_in_changes_between_members_as_percent_of_their_mean_size": 7.9}, "RPBE against r²SCAN": {"on_each_member's_sign": {"agree": 2, "disagree": 0}, "on_each_pair's_order": {"agree": 1, "disagree": 0}, "mean_difference": -18.5, "mean_absolute_difference_as_percent_of_the_mean_size": 2.1, "mean_absolute_difference_in_changes_between_members_as_percent_of_their_mean_size": 5.0}}}]}